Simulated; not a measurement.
{"reaction": "Al(CH3CH(CH3)O)(CH3)2 + CH3CH2OH → Al(CH3CH(CH3)O)(CH3CH2O)(CH3) + CH4", "what": "Protolysis in the gas: the CH3CH2O of CH3CH2OH takes the place of CH3 on Al, and that leaves with its H.", "abbreviations": {"CH3CH(CH3)O": "isopropoxide"}, "about": "One reaction of two uncharged molecules in the gas. The first is a precursor for atomic layer or chemical vapour deposition, a fragment of one or the product of its earlier exchanges, and the other a co-reactant, etchant, by-product or radical that it may meet. Such reactions run where doses overlap, and are only analogues of those on a surface. The reaction was listed by rule, so the same pair may react faster in another way, and its molecules may never have been made. Each is taken as a monomer, though some, such as BH3 and many of Al's, dimerise. Formulas show which atoms are joined, and no multiple bonds.", "method": {"program": "PySCF 2.15.1, in Gaussian basis sets with density fitting. Elements beyond Kr have scalar-relativistic core potentials, and lighter ones no relativity.", "search": "The learned potential OrbMol-v2 searched each molecule's shapes, conformers and spins. It sought the path from random guesses with the bonds half made, and by drawing the free molecules together, and followed each saddle down on both sides. Isomers of one complex are taken to interconvert freely.", "structures": "The lowest few forms of each molecule and the lowest path's saddles were relaxed in ωB97X-D3(BJ), in def2-TZVP with def2-SVP on C and H. So were that path's intermediates, and the reactants' complex and the deepest one where the potential binds them by over 34 kJ/mol, in one whole spin. That functional also gave the harmonic vibrations (by finite differences), the dipoles, the Mayer bond orders and the Hirshfeld charges, whose free atoms are spherical, spin-restricted Hartree–Fock ones.", "energies": "Single points on those structures in def2-TZVPD, with no counterpoise correction. ωB97M-V is the main method, and each molecule has the spin that is lowest in it. Open shells are unrestricted, and so is a singlet saddle, pair's complex or molecule with a partly filled d shell, where ωB97X-D3(BJ) finds that lower. Those states were tested for stability only in that functional, from which the others start. The d⁰ molecules of Cr, Ru and Os were tested too, unless a doubt says otherwise, but are taken as open shells only where all four functionals prefer that by 8 kJ/mol or more, since exact exchange favours it. Other singlet molecules are restricted and untested. r²SCAN has no exact exchange, and usually puts barriers too low. Spin–orbit coupling is left out, but for the levels of free O, OH and halogen atoms, which are from separate first-order PBE0 runs in our DFT code.", "CCSD(T)": "On restricted Hartree–Fock orbitals with a frozen core, in def2-TZVPP, plus MP2's change on going to def2-QZVPP. It isn't extrapolated to a complete basis. Transition metals' outer s and p shells, and the d shells of Ga to Br and In to I, are correlated in these valence bases with no counterpoise correction, which overbinds their saddles and complexes (by up to 26 kJ/mol, or 39%, in a few tests in MP2).", "thermal_terms": "Ideal gases at 1 bar, of rigid rotors with unscaled harmonic vibrations, each in one conformer. The entropy of modes under about 100 cm⁻¹ is damped by Grimme's formula. All the methods share these terms.", "rates": "Transition-state theory from the free reactants over each saddle, with Eckart's tunnelling. That is in series with their meeting, as hard spheres 5 Å across, and with the products' parting, by detailed balance with such a meeting (or for a single product, with its falling apart at kT/h). They're forward rates, in the limit of high pressure, with any complex in a steady state. An error of 10 kJ/mol changes one eightfold at 300 °C. The shared entropies' error can be tenfold too, and isn't in the spread."}, "known_errors": ["Against measurements on small molecules, ωB97M-V missed three of our five marks. Its reaction enthalpies are off by 7 kJ/mol on average (8%) in 27 cases with no transition metal, which passed, and by 20 (24%) in 14 with one, which missed. Its 16 rates of abstraction are off threefold on average, which passed. Its 12 other rates are off twentyfold, and their changes between like cases by 106%, which missed. The worst are its only two of transition metals: Ti(NMe2)4 with NH3 is ten million times too slow, for no known reason, and Fe(CO)4 with H2, which changes spin, 20,000 times too fast. Its 20 activation energies are off by 7 kJ/mol (42%), which missed. In that order CCSD(T), which lacks that Ti case, is off by 6%, 16%, elevenfold, eightfold and 21%. Four more cases have no calculated rate. Nearly all the rates are of silanes and germanes, and none is of Mo, W, Ru, Rh or Ir, nor of an exchange between centres, a silylation, an addition to an oxo or a transfer of O.", "In 47 random cases with a rate, most of them small, a separate search from other random starts gave one over ten times higher in 1 (2%), by 300,000 times, and over ten times lower in 2.", "DFT refines only the potential's lowest saddle for a stage, unless that fails. "], "molecules": {"Al(CH3CH(CH3)O)(CH3)2": {"spin": "singlet", "reacting_bonds": ["Al–C 1.95 Å, order 1.08"], "charges_e": ["Al +0.61"], "dipole_D": 0.99, "symmetry_number": 1}, "CH3CH2OH": {"spin": "singlet", "reacting_bonds": ["H–O 0.96 Å, order 0.98"], "dipole_D": 1.66, "symmetry_number": 1}, "Al(CH3CH(CH3)O)(CH3CH2O)(CH3)": {"spin": "singlet", "reacting_bonds": ["Al–O 1.69 Å, order 1.16"], "charges_e": ["Al +0.64"], "dipole_D": 1.33, "symmetry_number": 1}, "CH4": {"spin": "singlet", "reacting_bonds": ["H–C 1.10 Å, order 1.00"], "dipole_D": 0.0, "symmetry_number": 12}}, "reaction_enthalpy_at_298_K_kJ_mol": {"ωB97M-V": -140.1, "PW6B95-D3(BJ)": -143.6, "PBE0-D3(BJ)": -134.7, "r²SCAN-D4": -143.7, "CCSD(T)": -142.5, "range": "9.0 kJ/mol, 6% of their mean size", "signs": "agree"}, "of_which_zero_point_kJ_mol": 1.1, "reaction_entropy_at_298_K_J_mol_K": -43.5, "ωB97M-V_reaction_free_energy_at_1_bar_kJ_mol": {"100 °C": -123.4, "200 °C": -118.3, "300 °C": -113.1, "400 °C": -107.6}, "paths": [{"whole_spin": "singlet", "tries": 224, "path": "The lowest found. A lower one may exist.", "stages": [{"saddle_between": "the reactants' complex and the products' complex, by descents on the potential, whose saddle is like this one", "imaginary_mode_cm-1": "1296i", "enthalpy_over_the_free_reactants_at_298_K_kJ_mol": {"ωB97M-V": -17.9, "PW6B95-D3(BJ)": -18.2, "PBE0-D3(BJ)": -25.5, "r²SCAN-D4": -35.5, "range": "17.6 kJ/mol, 73% of their mean size", "signs": "agree"}, "of_which_zero_point_kJ_mol": -3.5, "entropy_at_298_K_J_mol_K": -195.4, "parting": ["Al–C 2.14 Å, order 0.67", "H–O 1.19 Å, order 0.45"], "forming": ["Al–O 1.86 Å, order 0.64", "H–C 1.47 Å, order 0.39"], "other_bonds_between_the_two": ["Al–H 1.81 Å, order 0.14"], "charge_on_the_first_reactants_atoms_e": -0.04, "structure_Å": "Al 0.00 0.00 0.00; C 1.10 0.93 -1.30; H 1.44 0.24 -2.09; H 0.54 1.73 -1.81; H 1.99 1.38 -0.84; C -0.44 1.18 1.73; H -0.95 0.92 2.67; H 0.29 1.98 1.93; H -1.23 1.61 1.10; C -3.72 -0.24 -0.23; H -3.46 0.80 0.01; H -3.90 -0.30 -1.32; H -4.65 -0.49 0.30; C -2.58 -1.18 0.16; H -2.43 -1.09 1.26; C -2.93 -2.64 -0.15; H -2.11 -3.30 0.16; H -3.84 -2.95 0.38; H -3.08 -2.76 -1.23; O -1.40 -0.82 -0.53; C 0.95 -3.30 0.56; H 0.72 -4.33 0.87; H 2.03 -3.24 0.33; H 0.38 -3.07 -0.35; C 0.60 -2.32 1.67; H -0.48 -2.38 1.90; H 1.15 -2.56 2.59; O 0.93 -0.99 1.28; H 0.34 -0.08 1.77"}], "lowest_complexes_found": [{"what": "the reactants' complex", "enthalpy_over_the_free_reactants_at_298_K_kJ_mol": {"ωB97M-V": -87.6, "PW6B95-D3(BJ)": -84.9, "PBE0-D3(BJ)": -85.2, "r²SCAN-D4": -89.1, "range": "4.2 kJ/mol, 5% of their mean size", "signs": "agree"}, "entropy_at_298_K_J_mol_K": -183.8, "parting": ["Al–C 1.97 Å, order 1.06", "H–O 0.97 Å, order 0.90"], "forming": ["Al–O 1.98 Å, order 0.47", "H–C 3.52 Å, order 0.00"], "charge_on_the_first_reactants_atoms_e": -0.28}]}], "rates": {"°C": [100, 200, 300, 400], "log10_rate_constant_cm3_per_molecule_and_s": {"ωB97M-V": [-14.2, -14.6, -14.8, -14.9], "PW6B95-D3(BJ)": [-14.1, -14.5, -14.8, -14.9], "PBE0-D3(BJ)": [-13.1, -13.7, -14.1, -14.3], "r²SCAN-D4": [-11.7, -12.6, -13.2, -13.6], "range": [2.5, 2.0, 1.6, 1.3]}, "ωB97M-V_log10_chance_per_collision": [-4.8, -5.2, -5.5, -5.6], "ωB97M-V_limited_at_300_°C_by": "a saddle", "ωB97M-V_tunnelling_factor_at_the_highest_saddle": [1.0, 1.0, 1.0, 1.0]}, "doubts": ["Some of these results are doubtful; see the notes after them."], "notes_on_the_results": {"doubts": ["Its highest saddle lies below the free reactants in electronic energy, where transition-state theory overstates the rate. No barrier was sought on the way into the complex before it."]}, "run_times": ["search over shapes, conformers and spins, with the learned potential OrbMol-v2, 4 runs (5 to 24 atoms): 9 to 82 s each on 4 vCPUs (AMD EPYC, Intel Xeon).", "ωB97X-D3(BJ) relaxations and vibrations, and single points in four functionals, in PySCF, 2 runs (20 to 24 atoms): 726 to 2,922 s each on 8 vCPUs (AMD EPYC, Intel Xeon).", "ωB97X-D3(BJ) relaxations and vibrations, and single points in four functionals, in PySCF, 2 runs (5 to 9 atoms): 15 to 112 s each on 4 vCPUs (AMD EPYC, Intel Xeon).", "search for a reaction's path, with the learned potential OrbMol-v2, 2 runs (29 atoms): 888 to 1,242 s each on 16 vCPUs (AMD EPYC, Intel Xeon).", "ωB97X-D3(BJ) saddle search and vibrations, and single points in four functionals, in PySCF (29 atoms): 4,312 s on 8 vCPUs (AMD EPYC).", "ωB97X-D3(BJ) relaxation of a complex, its vibrations, and single points in four functionals, in PySCF (29 atoms): 3,052 s on 8 vCPUs (AMD EPYC).", "CCSD(T) in a triple-zeta basis, and MP2 in that and a quadruple-zeta one, in PySCF (20 atoms): 2,099 s on 16 vCPUs (Intel Xeon).", "CCSD(T) in a triple-zeta basis, and MP2 in that and a quadruple-zeta one, in PySCF, 2 runs (5 to 9 atoms): 7 to 73 s each on 4 vCPUs (AMD EPYC, Intel Xeon).", "CCSD(T) in a triple-zeta basis, and MP2 in that and a quadruple-zeta one, in PySCF (24 atoms): 5,944 s on 32 vCPUs (AMD EPYC)."]}